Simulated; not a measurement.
{"series": "Rh clusters on TiN(111), with a full layer of O in the places of the next N", "what_changes": "the number of atoms", "about": "These values are gathered from the members' own records, and the series may have further members that aren't given here. A pair of members is compared in the methods that have both. The methods disagree on it if two put it in opposite orders, each by more than any stated margin, and it's otherwise too close to tell if one is within that margin. Signs are counted likewise. A percentage is null where the mean size is within the margin. Agreement between methods doesn't show that they're right.", "quantities": [{"quantity": "heaped less flat, for the whole cluster (positive if flat is lower), in eV", "methods_and_checks": ["Slab DFT in our DFT code, on the lowest flat and heaped clusters that a search with learned potentials and DFT found. Each semilocal method relaxed those, and any hybrid's or VASP's values are single points. A positive binding is a gain. One that breaks or much stretches a bond of the slab counts as reacted, and is used only where no other was found, or where most clusters react. A cluster is heaped if an atom sits on top of others, or stands over 1.2 Å above one and clearly further from the slab, so an upright one counts. Any other is called flat, and can be tilted, puckered or even three-dimensional. Either may be a saddle. This method missed our own marks against measurements. In r²SCAN+rVV10, dimers' binding on metals had a median error of 47% (0.09 eV; always guessing the measured median gives 34%), too strong in 6 of 14, with the right sign in 10 of 11 changes over 0.1 eV. Lone atoms' binding, nearly all on metals, had a median error of 26% (0.53 eV; always guessing the measured median gives 15%), too strong in 21 of 26, with the right sign in 48 of 62 changes over 0.1 eV. Whether the flat cluster of six is the lower gave the observed wetting in 50 of 59 pairs, and wrongly said 'wets' in 9 and 'does not wet' in 0, while guessing that metals alone are wetted gets 50. No nitride, silica or passivated face was among these. The search can miss a form's lowest cluster, and the slab, its mesh or a sheet's cell can be too small. A search of twice the effort from another seed, on 25 random pairs whose surface mostly stays intact, ended over 0.1 eV lower for 8 of 129 structures and as much higher for 1 (by at most 1.2 eV, or 11% of that one's binding against free atoms). It found 6 forms that the first hadn't, and missed 3. With a denser mesh (and a metal one layer thicker) or a wider sheet, the binding per atom of 12 clusters of four against free atoms moved by at most 0.09 eV (2%). Heaped less flat moved by at most 0.11 eV (10% of its mean size), but for one case whose new search missed the lowest heap, by 2.0 eV."], "members": [{"member": "2 atoms", "note": "A reacted structure lies 0.6 eV lower in r²SCAN+rVV10. Its own record lists doubts.", "r²SCAN+rVV10": 0.97, "RPBE": 0.25, "PBEsol": 1.12}, {"member": "3 atoms", "note": "A reacted structure lies 0.3 eV lower in r²SCAN+rVV10. Its own record lists doubts.", "r²SCAN+rVV10": 0.43, "RPBE": -0.07, "PBEsol": 0.92}, {"member": "4 atoms", "note": "Its own record lists doubts.", "r²SCAN+rVV10": -0.2, "RPBE": -0.68, "PBEsol": -0.37}, {"member": "5 atoms", "note": "A reacted structure lies 0.5 eV lower in r²SCAN+rVV10. Its own record lists doubts.", "r²SCAN+rVV10": -1.04, "RPBE": -0.92, "PBEsol": -1.66}, {"member": "6 atoms", "note": "Its own record lists doubts.", "r²SCAN+rVV10": -1.78, "PBEsol": -2.03}], "agreement": {"margin": 0.05, "all methods": {"on_each_member's_sign": {"agree": 4, "disagree": 1}, "on_each_pair's_order": {"agree": 10, "disagree": 0}}, "PBEsol against r²SCAN+rVV10": {"on_each_member's_sign": {"agree": 5, "disagree": 0}, "on_each_pair's_order": {"agree": 10, "disagree": 0}, "mean_difference": -0.08, "mean_absolute_difference_as_percent_of_the_mean_size": 38.0, "mean_absolute_difference_in_changes_between_members_as_percent_of_their_mean_size": 37.6}, "RPBE against r²SCAN+rVV10": {"on_each_member's_sign": {"agree": 3, "disagree": 1}, "on_each_pair's_order": {"agree": 6, "disagree": 0}, "mean_difference": -0.395, "mean_absolute_difference_as_percent_of_the_mean_size": 68.9, "mean_absolute_difference_in_changes_between_members_as_percent_of_their_mean_size": 38.1}}}, {"quantity": "binding of the last atom, against a lone adatom, in eV", "methods_and_checks": ["Slab DFT in our DFT code, on the lowest flat and heaped clusters that a search with learned potentials and DFT found. Each semilocal method relaxed those, and any hybrid's or VASP's values are single points. A positive binding is a gain. One that breaks or much stretches a bond of the slab counts as reacted, and is used only where no other was found, or where most clusters react. A cluster is heaped if an atom sits on top of others, or stands over 1.2 Å above one and clearly further from the slab, so an upright one counts. Any other is called flat, and can be tilted, puckered or even three-dimensional. Either may be a saddle. This method missed our own marks against measurements. In r²SCAN+rVV10, dimers' binding on metals had a median error of 47% (0.09 eV; always guessing the measured median gives 34%), too strong in 6 of 14, with the right sign in 10 of 11 changes over 0.1 eV. Lone atoms' binding, nearly all on metals, had a median error of 26% (0.53 eV; always guessing the measured median gives 15%), too strong in 21 of 26, with the right sign in 48 of 62 changes over 0.1 eV. Whether the flat cluster of six is the lower gave the observed wetting in 50 of 59 pairs, and wrongly said 'wets' in 9 and 'does not wet' in 0, while guessing that metals alone are wetted gets 50. No nitride, silica or passivated face was among these. The search can miss a form's lowest cluster, and the slab, its mesh or a sheet's cell can be too small. A search of twice the effort from another seed, on 25 random pairs whose surface mostly stays intact, ended over 0.1 eV lower for 8 of 129 structures and as much higher for 1 (by at most 1.2 eV, or 11% of that one's binding against free atoms). It found 6 forms that the first hadn't, and missed 3. With a denser mesh (and a metal one layer thicker) or a wider sheet, the binding per atom of 12 clusters of four against free atoms moved by at most 0.09 eV (2%). Heaped less flat moved by at most 0.11 eV (10% of its mean size), but for one case whose new search missed the lowest heap, by 2.0 eV."], "members": [{"member": "2 atoms", "note": "A reacted structure lies 0.6 eV lower in r²SCAN+rVV10. Its own record lists doubts.", "r²SCAN+rVV10": 0.39, "RPBE": 0.47, "PBEsol": 0.0}, {"member": "3 atoms", "note": "A reacted structure lies 0.3 eV lower in r²SCAN+rVV10. Its own record lists doubts.", "r²SCAN+rVV10": 1.27, "RPBE": 1.55, "PBEsol": 1.17}, {"member": "4 atoms", "note": "Its own record lists doubts.", "r²SCAN+rVV10": 1.62, "RPBE": 2.43, "PBEsol": 1.16}, {"member": "5 atoms", "note": "A reacted structure lies 0.5 eV lower in r²SCAN+rVV10. Its own record lists doubts.", "r²SCAN+rVV10": 1.99, "RPBE": 1.46, "PBEsol": 2.21}, {"member": "6 atoms", "note": "Its own record lists doubts.", "r²SCAN+rVV10": 1.88, "RPBE": 2.84, "PBEsol": 1.43}], "agreement": {"margin": 0.05, "all methods": {"on_each_member's_sign": {"agree": 4, "disagree": 0, "too_close_to_tell": 1}, "on_each_pair's_order": {"agree": 6, "disagree": 3, "too_close_to_tell": 1}}, "RPBE against r²SCAN+rVV10": {"on_each_member's_sign": {"agree": 5, "disagree": 0}, "on_each_pair's_order": {"agree": 7, "disagree": 3}, "mean_difference": 0.32, "mean_absolute_difference_as_percent_of_the_mean_size": 37.2, "mean_absolute_difference_in_changes_between_members_as_percent_of_their_mean_size": 97.4}, "PBEsol against r²SCAN+rVV10": {"on_each_member's_sign": {"agree": 4, "disagree": 0, "too_close_to_tell": 1}, "on_each_pair's_order": {"agree": 9, "disagree": 0, "too_close_to_tell": 1}, "mean_difference": -0.236, "mean_absolute_difference_as_percent_of_the_mean_size": 22.7, "mean_absolute_difference_in_changes_between_members_as_percent_of_their_mean_size": 44.9}}}, {"quantity": "energy per atom over the bulk metal, in eV", "methods_and_checks": ["Slab DFT in our DFT code, on the lowest flat and heaped clusters that a search with learned potentials and DFT found. Each semilocal method relaxed those, and any hybrid's or VASP's values are single points. A positive binding is a gain. One that breaks or much stretches a bond of the slab counts as reacted, and is used only where no other was found, or where most clusters react. A cluster is heaped if an atom sits on top of others, or stands over 1.2 Å above one and clearly further from the slab, so an upright one counts. Any other is called flat, and can be tilted, puckered or even three-dimensional. Either may be a saddle. This method missed our own marks against measurements. In r²SCAN+rVV10, dimers' binding on metals had a median error of 47% (0.09 eV; always guessing the measured median gives 34%), too strong in 6 of 14, with the right sign in 10 of 11 changes over 0.1 eV. Lone atoms' binding, nearly all on metals, had a median error of 26% (0.53 eV; always guessing the measured median gives 15%), too strong in 21 of 26, with the right sign in 48 of 62 changes over 0.1 eV. Whether the flat cluster of six is the lower gave the observed wetting in 50 of 59 pairs, and wrongly said 'wets' in 9 and 'does not wet' in 0, while guessing that metals alone are wetted gets 50. No nitride, silica or passivated face was among these. The search can miss a form's lowest cluster, and the slab, its mesh or a sheet's cell can be too small. A search of twice the effort from another seed, on 25 random pairs whose surface mostly stays intact, ended over 0.1 eV lower for 8 of 129 structures and as much higher for 1 (by at most 1.2 eV, or 11% of that one's binding against free atoms). It found 6 forms that the first hadn't, and missed 3. With a denser mesh (and a metal one layer thicker) or a wider sheet, the binding per atom of 12 clusters of four against free atoms moved by at most 0.09 eV (2%). Heaped less flat moved by at most 0.11 eV (10% of its mean size), but for one case whose new search missed the lowest heap, by 2.0 eV."], "members": [{"member": "2 atoms", "note": "A reacted structure lies 0.6 eV lower in r²SCAN+rVV10. Its own record lists doubts.", "r²SCAN+rVV10": 3.27, "RPBE": 3.15, "PBEsol": 3.39}, {"member": "3 atoms", "note": "A reacted structure lies 0.3 eV lower in r²SCAN+rVV10. Its own record lists doubts.", "r²SCAN+rVV10": 2.91, "RPBE": 2.71, "PBEsol": 3.0}, {"member": "4 atoms", "note": "Its own record lists doubts.", "r²SCAN+rVV10": 2.64, "RPBE": 2.27, "PBEsol": 2.81}, {"member": "5 atoms", "note": "A reacted structure lies 0.5 eV lower in r²SCAN+rVV10. Its own record lists doubts.", "r²SCAN+rVV10": 2.41, "RPBE": 2.2, "PBEsol": 2.48}, {"member": "6 atoms", "note": "Its own record lists doubts.", "r²SCAN+rVV10": 2.27, "RPBE": 1.93, "PBEsol": 2.39}], "agreement": {"margin": 0.04, "all methods": {"on_each_member's_sign": {"agree": 5, "disagree": 0}, "on_each_pair's_order": {"agree": 10, "disagree": 0}}, "RPBE against r²SCAN+rVV10": {"on_each_member's_sign": {"agree": 5, "disagree": 0}, "on_each_pair's_order": {"agree": 10, "disagree": 0}, "mean_difference": -0.248, "mean_absolute_difference_as_percent_of_the_mean_size": 9.2, "mean_absolute_difference_in_changes_between_members_as_percent_of_their_mean_size": 25.6}, "PBEsol against r²SCAN+rVV10": {"on_each_member's_sign": {"agree": 5, "disagree": 0}, "on_each_pair's_order": {"agree": 10, "disagree": 0}, "mean_difference": 0.114, "mean_absolute_difference_as_percent_of_the_mean_size": 4.2, "mean_absolute_difference_in_changes_between_members_as_percent_of_their_mean_size": 9.2}}}]}